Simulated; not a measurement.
{"formula": "La2CoSi3", "space_group": "P6/mmm", "property": "surface energy and work function", "of": {"face": "(1 0 -1 0)", "terminations": ["2 Si, with CoSi at 1.18 Å beneath it as cut", "2 La, with 2 Si at 1.21 Å beneath it as cut"]}, "method": {"name": "r²SCAN on a slab", "program": "dft"}, "notes": ["The cut breaks 27.9 La–Si (3.20 to 3.27 Å), 5.6 La–Co (3.23 Å) and 5.6 Si–Si (2.41 Å) bonds per nm², for the two new faces together.", "The slab's two sides differ, so its energy and stress are their means, and any pair of numbers is in the order of the terminations.", "The slab is bare and stoichiometric. A learned potential (PET-OMat) chose its cut and starting positions, from which r²SCAN relaxed it, with its middle held."], "caution": "Some of these results are doubtful; see the notes after them.", "structure": {"cell": {"a": 8.142, "c": 4.402}, "sites": [["La", "1a", 0, 0, 0], ["La", "3f", 0.5, 0, 0], ["Co", "2d", "1/3", "2/3", 0.5], ["Si", "6m", 0.1712, 0.3424, 0.5]], "relaxed_in": "r²SCAN", "starting_structure": "a guess, made by putting other elements into a structure that a learned potential had relaxed, and scaling its cell", "slab": {"atoms": 24, "thickness_A": 14.1, "surface_cell": {"a": 4.4, "b": 8.15, "gamma": 90.0}}}, "values": {"mean_surface_energy_J_per_m2": null, "work_function_eV": null}, "ground_state": {"method": "r²SCAN", "program": "dft", "energy_above_hull_meV_per_atom": 0, "magnetic_order": "antiferromagnetic"}, "notes_on_the_results": {"notes": ["Those differ slightly, which adds to the error of any difference between the runs, and can by itself fail a check.", "The slab, or the cell that it's set against, may not have kept the crystal's state of spins and orbitals. So its figures are unreliable, and none is given as a value.", "The remaining notes are on the crystal's structure and ground state.", "Only some starts reach its moments, and DFT often gives such a metal moments that the real one lacks, so this one's may not be real.", "In its magnetic order, a distortion shifts atoms by up to 0.01 Å, which is averaged out in the structure that is given."], "on_the_method": {"known_error": "None applies, since it gives no value."}}, "run_times": {"this_property": ["The learned potential PET-OMat, first guess at the structure, which DFT may not use (24 atoms): 23 s on 4 vCPUs (Intel Xeon).", "The learned potential PET-OMat, screening and relaxations of candidate slabs, 4 runs: from 28 s (at most 96 atoms, 1 face) to 91 s (at most 96 atoms, 8 faces) on 16 vCPUs (Intel Xeon), summing to 3.8 min.", "r²SCAN relaxation in a fixed cell, 3 runs (spin-polarised, cell with vacuum): from 2.2 min (48 atoms, 25 k-points, 6 steps) to 9.8 min (96 atoms, 12 k-points, 7 steps) on 16 vCPUs (Intel Xeon), summing to 17 min.", "r²SCAN single point, 8 runs (spin-polarised): from 37 s (24 atoms, 455 k-points) to 15 min (72 atoms, 28 k-points, cell with vacuum) on 16 vCPUs, summing to 39 min.", "r²SCAN relaxation in a fixed cell, with its SCF unconverged (24 atoms, 45 k-points, spin-polarised, cell with vacuum): 8.1 min on 16 vCPUs (Intel Xeon).", "r²SCAN relaxation in a fixed cell (24 atoms, 45 k-points, spin-polarised, cell with vacuum, 5 steps): 29 min on 32 vCPUs (Intel Xeon).", "Together these used 34 vCPU-hours.", "These runs were for 4 cuts of its faces together."]}}